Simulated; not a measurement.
{"series": "Slip in hcp Y", "what_changes": "the fault or slip", "about": "These values are gathered from the members' own records, and the series may have further members that aren't given here. A pair of members is compared in the methods that have both. The methods disagree on it if two put it in opposite orders, each by more than any stated margin, and it's otherwise too close to tell if one is within that margin. Signs are counted likewise. A percentage is null where the mean size is within the margin. Agreement between methods doesn't show that they're right.", "quantities": [{"quantity": "the highest energy on the straight path, in mJ/m²", "methods_and_checks": ["r²SCAN relaxed a member in the DFT code, with plane waves and PAW, and any other functional is a single point on that structure, scaled to its own volume but for HSE06 and TASK. The energy of slip hasn't been checked against measurements."], "members": [{"member": "slip by 1/3[-1 -1 2 3] on (1 1 -2 2)", "r2SCAN": 686.0, "PBEsol": 704.0, "RPBE": 665.0, "LDA": 703.0}, {"member": "slip by 1/3[-1 2 -1 0] on (1 0 -1 0)", "r2SCAN": 169.0, "PBEsol": 181.0, "RPBE": 187.0, "LDA": 171.0}, {"member": "slip by 1/3[-1 2 -1 0] on (1 0 -1 1)", "r2SCAN": 446.0, "PBEsol": 438.0, "RPBE": 420.0, "LDA": 433.0}, {"member": "slip by 1/3[1 -1 0 0] on (0 0 0 1)", "r2SCAN": 198.0, "PBEsol": 165.0, "RPBE": 180.0, "LDA": 144.0}, {"member": "slip by 1/3[2 -1 -1 0] on (0 0 0 1)", "r2SCAN": 372.0, "PBEsol": 358.0, "RPBE": 361.0, "LDA": 336.0}], "agreement": {"margin": 5.0, "all methods": {"on_each_member's_sign": {"agree": 5, "disagree": 0}, "on_each_pair's_order": {"agree": 9, "disagree": 1}}, "PBEsol against r2SCAN": {"on_each_member's_sign": {"agree": 5, "disagree": 0}, "on_each_pair's_order": {"agree": 9, "disagree": 1}, "mean_difference": -5.0, "mean_absolute_difference_as_percent_of_the_mean_size": 4.5, "mean_absolute_difference_in_changes_between_members_as_percent_of_their_mean_size": 10.0}, "RPBE against r2SCAN": {"on_each_member's_sign": {"agree": 5, "disagree": 0}, "on_each_pair's_order": {"agree": 9, "disagree": 1}, "mean_difference": -11.6, "mean_absolute_difference_as_percent_of_the_mean_size": 5.0, "mean_absolute_difference_in_changes_between_members_as_percent_of_their_mean_size": 7.6}, "LDA against r2SCAN": {"on_each_member's_sign": {"agree": 5, "disagree": 0}, "on_each_pair's_order": {"agree": 9, "disagree": 1}, "mean_difference": -16.8, "mean_absolute_difference_as_percent_of_the_mean_size": 6.5, "mean_absolute_difference_in_changes_between_members_as_percent_of_their_mean_size": 14.0}}}, {"quantity": "the highest energy on the path that relaxes sideways, in mJ/m²", "methods_and_checks": ["r²SCAN relaxed a member in the DFT code, with plane waves and PAW, and any other functional is a single point on that structure, scaled to its own volume but for HSE06 and TASK. The energy of slip hasn't been checked against measurements."], "members": [{"member": "slip by 1/3[-1 -1 2 3] on (1 1 -2 2)", "r2SCAN": 536.0, "PBEsol": 547.0, "RPBE": 532.0, "LDA": 534.0}, {"member": "slip by 1/3[2 -1 -1 0] on (0 0 0 1)", "r2SCAN": 198.0, "PBEsol": 169.0, "RPBE": 182.0, "LDA": 150.0}], "agreement": {"margin": 5.0, "all methods": {"on_each_member's_sign": {"agree": 2, "disagree": 0}, "on_each_pair's_order": {"agree": 1, "disagree": 0}}, "PBEsol against r2SCAN": {"on_each_member's_sign": {"agree": 2, "disagree": 0}, "on_each_pair's_order": {"agree": 1, "disagree": 0}, "mean_difference": -9.0, "mean_absolute_difference_as_percent_of_the_mean_size": 5.4, "mean_absolute_difference_in_changes_between_members_as_percent_of_their_mean_size": 11.8}, "RPBE against r2SCAN": {"on_each_member's_sign": {"agree": 2, "disagree": 0}, "on_each_pair's_order": {"agree": 1, "disagree": 0}, "mean_difference": -10.0, "mean_absolute_difference_as_percent_of_the_mean_size": 2.7, "mean_absolute_difference_in_changes_between_members_as_percent_of_their_mean_size": 3.6}, "LDA against r2SCAN": {"on_each_member's_sign": {"agree": 2, "disagree": 0}, "on_each_pair's_order": {"agree": 1, "disagree": 0}, "mean_difference": -25.0, "mean_absolute_difference_as_percent_of_the_mean_size": 6.8, "mean_absolute_difference_in_changes_between_members_as_percent_of_their_mean_size": 13.6}}}]}